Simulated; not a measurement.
{"material": "Pnma LaYO₃(110) on R-3m Ba₃V₂O₈(0001)", "family": "junctions of semiconductors and insulators", "design": {"substrate": "Ba3V2O8", "film": "LaYO3", "fit": 1}, "method": "One abrupt interface between two stoichiometric slabs in vacuum, at 0 K, with the film strained to the substrate. Indices are on the axes of each space group's standard setting. Each crystal was relaxed beforehand in r²SCAN+rVV10 in VASP. The learned potential PET-MAD ranked its faces and endings, and with D3 chose the arrangement, and but for magnetic metals and some other magnets set the film's thinning and inner displacements and each slab's far face, which DFT holds as they are. r²SCAN+rVV10 in our DFT code (PAW, 480 eV, dipole correction) relaxed up to 6 Å on each side of the interface, and the same atoms of each slab alone, for up to three pairs of endings. The values are those of the pair with the highest work of separation less the cost of its two cuts, which is the potential's less what the bare slabs gain in DFT. Band edges are those of the unstrained bulk crystals in HSE06, plus any spin–orbit shift from r²SCAN in VASP, lined up by the atoms' potentials in each slab's middle, and followed to the interface along any field there.", "check_against_measurements": {"summary": "The valence offsets were compared with published measurements on 103 pairs, whatever face was measured, and the conduction offsets on 40, many of them derived from measured gaps. They were 0.91 and 0.93 eV off (root mean square). Half of the valence offsets were within 0.38 eV, but 19 missed by over 1 eV, and the worst by 3.9 eV. Sorted afterwards, those with a face that is said to be made neutral by a partly filled plane, or with a warning of a field, did no better than predicting no change, and those with a gap of over 6 eV were about 1.2 eV off. The work and the dipole are unchecked. About a fifth of the library was added after this comparison: most of its magnets, ordered alloys and semimetals, every crystal of over 24 atoms, and those with Pr, Nd or a noble gas.", "properties": {"valence offset": {"bar": "missed, with a mean error in a change of 0.92 eV, against a bar of 0.35 and 1.76 for predicting no change", "least_change_taken_as_resolved": "0.95 eV"}, "conduction offset": {"bar": "missed, with a mean error in a change of 0.70 eV, against a bar of 0.35 and 1.42 for predicting no change", "least_change_taken_as_resolved": "0.95 eV"}}}, "known_limit": "Our DFT code often warns that a k-mesh, which is shifted off Γ, lacks the crystal's symmetry. For 107 bulk crystals with that warning, the HSE06 gaps were within 0.1 eV of VASP's. Its effect on the slabs is untested.", "warnings": ["Nothing tests how far the two crystals would react in time, or whether this interface could be grown. Other faces, endings or oxygen contents can give very different values."], "caution": "Some of these results are doubtful; see the notes after them.", "substrate": {"formula": "Ba3V2O8", "space_group": "R-3m", "lattice_lengths_A": [5.751, 5.751, 21.286], "face": "(0001)", "cells_in_the_ending": 1, "outer_planes_before_relaxing": "Ba, O₃ at 0.6 Å, V at 1.2 Å, BaO₂ at 2.7 Å", "on_the_relaxed_bare_face": "each element's outermost atom lies at a depth of 0.0 Å for Ba, 0.4 Å for O and 1.0 Å for V", "hse06_gap_eV": 5.34, "r2scan_rvv10_gap_without_spin_orbit_coupling_eV": 4.16, "spin_orbit_coupling_included": true, "bare_ionisation_energy_eV": 5.45, "bare_electron_affinity_eV": 0.11}, "film": {"formula": "LaYO3", "space_group": "Pnma", "lattice_lengths_A": [6.075, 8.487, 5.868], "face": "(110)", "cells_in_the_ending": 1, "outer_planes_before_relaxing": "La, O₂ at 0.4 Å, O at 0.9 Å, Y₂ at 1.5 Å (the cut goes through a plane of LaO₃, and leaves it partly filled, with O₂)", "on_the_relaxed_bare_face": "each element's outermost atom lies at a depth of 0.0 Å for La, 0.2 Å for O and 1.3 Å for Y", "note": "The lattice lengths are the unstrained crystal's, and the bare levels the strained film's.", "hse06_gap_eV": 6.36, "r2scan_rvv10_gap_without_spin_orbit_coupling_eV": 4.99, "spin_orbit_coupling_included": true, "bare_ionisation_energy_eV": 5.24, "bare_electron_affinity_eV": -1.12}, "fit": "1 cell of LaYO₃(110) on 2 of Ba₃V₂O₈(0001), with [001] along [1-210], in 57.3 Å² and 158 atoms; the film is strained by −2.0% and −4.6% in the plane and +2.9% along its normal", "values": {"valence_offset_eV": 1.65, "conduction_offset_eV": 2.66, "work_of_separation_J_per_m2": 1.23, "shortest_distance_across_A": 2.48, "interface_dipole_eV": 1.43, "alignment": "staggered (type II), with the lower conduction edge in Ba₃V₂O₈ and the higher valence edge in LaYO₃"}, "standard_errors": {}, "definitions": {"valence_offset_eV": "The film's valence edge less the substrate's.", "conduction_offset_eV": "The film's conduction edge less the substrate's.", "work_of_separation_J_per_m2": "The energy to part the interface into two relaxed slabs, with the film still strained.", "shortest_distance_across_A": "The shortest distance between an atom of the substrate and one of the film.", "interface_dipole_eV": "How far joining raises the film's levels against the substrate's, from where a common vacuum level puts them."}, "search": ["the learned potential PET-MAD, with D3's dispersion, relaxed 32 placings, and has a work of separation of 1.39 J/m² for this one", "Ba₃V₂O₈ ends, before relaxing and in one cell of its face, in Ba, O₃ at 0.6 Å, V at 1.2 Å, BaO₂ at 2.7 Å", "LaYO₃ ends, before relaxing and in one cell of its face, in La, O₂ at 0.4 Å, O at 0.9 Å, Y₂ at 1.5 Å (the cut goes through a plane of LaO₃, and leaves it partly filled, with O₂)"], "other_endings": [], "bonding": "shortest distance across 2.48 Å (O–Ba, the film's atom first); contacts within 1.17 times their covalent radii and 0.7 Å of both atoms' shortest: O–Ba 5.2 per nm² at 2.48–2.54 Å, La–O 5.2 per nm² at 2.56–2.80 Å, Y–O 1.7 per nm² at 2.57 Å, Y–V 1.7 per nm² at 3.85 Å", "structure": {"cell_A": [[5.751, 0.0, 0.0], [0.0, 9.961, 0.0], [0.0, 0.0, 56.0]], "symbols": "Ba O O O V O Ba O V O O O Ba Ba O O O V O Ba O V O O O Ba Ba O O O V O Ba O V O O O Ba Ba O O O V O Ba O V O O O Ba Ba O O O V O Ba O V O O O Ba Ba O O O V O Ba O V O O O Ba La O O O Y Y O O La O O La O O Y Y O O La O O La O O Y Y O O La O O La O O Y Y O O La O O La O O Y Y O O La O O La O O Y Y O O La O O La O O Y Y O O La O O La O O Y Y O O O La", "substrate_atoms": 78, "positions_from_the_learned_potential_A": [[2.88, 4.98, 7.35], [4.27, 2.44, 7.81], [1.5, 2.48, 7.81], [2.85, 0.06, 7.8], [2.88, 1.66, 8.4], [5.75, 9.95, 9.81], [0.0, 3.33, 9.89], [2.88, 1.64, 10.11], [5.75, 0.0, 11.52], [1.48, 4.17, 12.09], [4.27, 4.17, 12.09], [5.75, 1.62, 12.09], [2.88, 1.66, 12.66], [5.75, 3.32, 14.3], [1.4, 0.81, 14.87], [4.35, 0.81, 14.87], [2.88, 3.36, 14.87], [5.75, 0.0, 15.45], [0.0, 3.32, 16.9], [2.88, 1.66, 17.03], [2.88, 4.98, 17.16], [5.75, 3.32, 18.6], [4.35, 2.51, 19.19], [1.4, 2.51, 19.19], [5.75, 4.94, 19.19], [0.0, 0.0, 19.76], [2.88, 1.66, 21.39], [1.4, 4.13, 21.97], [4.35, 4.13, 21.97], [5.75, 1.7, 21.97], [5.75, 3.32, 22.53], [2.28, 1.35, 24.55], [0.04, 9.9, 24.08], [5.6, 3.36, 24.21], [2.98, 1.72, 26.05], [2.07, 1.12, 27.42], [4.48, 0.96, 26.15], [3.11, 3.42, 26.18], [0.13, 3.18, 26.77], [0.01, 9.96, 7.35], [1.39, 7.42, 7.81], [4.38, 7.46, 7.81], [5.73, 5.04, 7.8], [0.0, 6.64, 8.4], [2.87, 4.97, 9.81], [2.88, 8.31, 9.89], [0.0, 6.62, 10.11], [2.88, 4.98, 11.52], [4.35, 9.15, 12.09], [1.4, 9.15, 12.09], [2.88, 6.6, 12.09], [0.0, 6.64, 12.66], [2.88, 8.3, 14.3], [4.27, 5.79, 14.87], [1.48, 5.79, 14.87], [5.75, 8.35, 14.87], [2.88, 4.98, 15.45], [2.88, 8.3, 16.9], [5.75, 6.64, 17.03], [5.75, 9.96, 17.16], [2.88, 8.3, 18.6], [1.48, 7.49, 19.19], [4.27, 7.49, 19.19], [2.88, 9.92, 19.19], [2.88, 4.98, 19.76], [5.75, 6.64, 21.39], [4.27, 9.11, 21.97], [1.48, 9.11, 21.97], [2.88, 6.68, 21.97], [2.88, 8.3, 22.53], [5.52, 6.56, 24.23], [3.07, 5.09, 24.09], [2.87, 8.24, 24.23], [0.21, 6.74, 25.87], [4.76, 6.16, 27.0], [1.71, 5.99, 26.19], [0.37, 8.38, 26.23], [3.01, 8.44, 26.86], [0.1, 5.89, 48.65], [1.05, 7.91, 48.3], [3.71, 6.21, 48.28], [5.12, 3.72, 47.94], [3.13, 4.29, 47.27], [0.17, 9.5, 47.19], [1.23, 5.49, 46.65], [2.2, 2.56, 46.38], [2.78, 7.46, 46.42], [4.96, 0.95, 45.84], [1.81, 9.54, 45.89], [0.09, 3.08, 45.78], [5.03, 8.04, 45.87], [4.0, 5.06, 45.46], [0.05, 6.21, 44.77], [3.0, 1.17, 44.85], [1.89, 7.22, 44.15], [0.8, 4.36, 43.81], [0.17, 9.38, 43.78], [4.03, 2.7, 43.56], [1.25, 1.42, 43.44], [3.02, 4.74, 43.25], [3.71, 9.74, 43.21], [4.74, 6.77, 42.92], [2.94, 7.89, 42.27], [0.07, 2.91, 42.27], [1.15, 9.01, 41.61], [2.19, 6.03, 41.3], [2.85, 1.06, 41.26], [4.71, 4.41, 41.05], [1.83, 3.1, 40.94], [5.73, 6.45, 40.74], [5.06, 1.48, 40.69], [4.02, 8.46, 40.38], [0.07, 9.58, 39.73], [2.94, 4.6, 39.73], [1.86, 0.73, 39.07], [0.83, 7.71, 38.76], [0.16, 2.75, 38.71], [4.05, 6.1, 38.51], [1.18, 4.79, 38.4], [3.04, 8.13, 38.2], [3.7, 3.17, 38.15], [4.74, 0.19, 37.84], [2.94, 1.3, 37.19], [0.07, 6.29, 37.18], [1.15, 2.42, 36.53], [2.19, 9.4, 36.22], [2.85, 4.44, 36.17], [4.71, 7.79, 35.97], [1.83, 6.47, 35.86], [5.73, 9.82, 35.66], [5.06, 4.86, 35.61], [4.02, 1.87, 35.3], [0.07, 2.99, 34.65], [2.94, 7.97, 34.64], [1.86, 4.13, 34.0], [0.83, 1.15, 33.68], [0.15, 6.15, 33.63], [4.13, 9.44, 33.46], [1.15, 8.19, 33.37], [3.06, 1.49, 33.08], [3.68, 6.54, 33.12], [4.74, 3.7, 32.84], [2.92, 4.7, 32.15], [0.12, 9.69, 32.01], [1.15, 5.88, 31.43], [2.25, 2.88, 31.01], [2.96, 7.81, 31.15], [4.66, 1.32, 31.1], [2.09, 9.96, 31.05], [5.69, 3.4, 30.67], [5.06, 8.32, 30.44], [4.15, 5.43, 30.35], [0.21, 6.58, 29.52], [3.05, 1.4, 29.65], [2.24, 7.24, 28.96], [0.89, 4.54, 28.79], [4.27, 2.93, 28.76], [3.04, 4.93, 28.34]], "relaxed_positions_A": [[2.88, 4.98, 7.35], [4.27, 2.44, 7.81], [1.5, 2.48, 7.81], [2.85, 0.06, 7.8], [2.88, 1.66, 8.4], [5.75, 9.95, 9.81], [0.0, 3.33, 9.89], [2.88, 1.64, 10.11], [5.75, 0.0, 11.52], [1.48, 4.17, 12.09], [4.27, 4.17, 12.09], [5.75, 1.62, 12.09], [2.88, 1.66, 12.66], [5.75, 3.32, 14.3], [1.4, 0.81, 14.87], [4.35, 0.81, 14.87], [2.88, 3.36, 14.87], [5.75, 0.0, 15.45], [0.0, 3.32, 16.9], [2.88, 1.66, 17.03], [2.88, 4.98, 17.16], [5.75, 3.32, 18.6], [4.35, 2.51, 19.19], [1.4, 2.51, 19.19], [5.75, 4.94, 19.19], [0.0, 0.0, 19.76], [2.88, 1.66, 21.39], [1.4, 4.13, 21.97], [4.35, 4.13, 21.97], [5.75, 1.7, 21.97], [5.75, 3.33, 22.54], [2.31, 1.36, 24.4], [0.05, 9.87, 24.1], [5.61, 3.4, 24.21], [2.95, 1.68, 25.95], [2.02, 1.07, 27.29], [4.46, 0.94, 26.1], [3.08, 3.38, 26.15], [0.11, 3.17, 26.77], [0.01, 9.96, 7.35], [1.39, 7.42, 7.81], [4.38, 7.46, 7.81], [5.73, 5.04, 7.8], [0.0, 6.64, 8.4], [2.87, 4.97, 9.81], [2.88, 8.31, 9.89], [0.0, 6.62, 10.11], [2.88, 4.98, 11.52], [4.35, 9.15, 12.09], [1.4, 9.15, 12.09], [2.88, 6.6, 12.09], [0.0, 6.64, 12.66], [2.88, 8.3, 14.3], [4.27, 5.79, 14.87], [1.48, 5.79, 14.87], [5.75, 8.35, 14.87], [2.88, 4.98, 15.45], [2.88, 8.3, 16.9], [5.75, 6.64, 17.03], [5.75, 9.96, 17.16], [2.88, 8.3, 18.6], [1.48, 7.49, 19.19], [4.27, 7.49, 19.19], [2.88, 9.92, 19.19], [2.88, 4.98, 19.76], [5.75, 6.64, 21.39], [4.27, 9.11, 21.97], [1.48, 9.11, 21.97], [2.88, 6.68, 21.97], [2.87, 8.29, 22.54], [5.6, 6.66, 24.05], [3.09, 5.11, 24.15], [2.85, 8.23, 24.23], [0.12, 6.7, 25.74], [4.53, 5.99, 26.59], [1.58, 5.92, 26.16], [0.23, 8.3, 26.27], [2.95, 8.41, 26.88], [0.1, 5.89, 48.66], [1.04, 7.92, 48.31], [3.7, 6.22, 48.29], [5.11, 3.73, 47.95], [3.12, 4.29, 47.28], [0.16, 9.51, 47.2], [1.22, 5.5, 46.66], [2.19, 2.57, 46.39], [2.77, 7.47, 46.43], [4.95, 0.96, 45.85], [1.8, 9.55, 45.9], [0.08, 3.08, 45.79], [5.03, 8.05, 45.88], [3.99, 5.07, 45.47], [0.04, 6.22, 44.78], [2.99, 1.18, 44.86], [1.88, 7.23, 44.16], [0.8, 4.37, 43.82], [0.16, 9.39, 43.79], [4.02, 2.71, 43.57], [1.24, 1.43, 43.45], [3.02, 4.75, 43.26], [3.7, 9.75, 43.22], [4.73, 6.78, 42.93], [2.93, 7.9, 42.28], [0.06, 2.92, 42.28], [1.14, 9.02, 41.62], [2.18, 6.04, 41.31], [2.84, 1.07, 41.27], [4.7, 4.42, 41.06], [1.82, 3.11, 40.95], [5.72, 6.45, 40.75], [5.05, 1.49, 40.7], [4.01, 8.47, 40.39], [0.06, 9.59, 39.74], [2.94, 4.61, 39.74], [1.86, 0.74, 39.08], [0.82, 7.72, 38.77], [0.15, 2.76, 38.72], [4.04, 6.11, 38.52], [1.17, 4.79, 38.41], [3.03, 8.14, 38.21], [3.69, 3.18, 38.16], [4.73, 0.2, 37.85], [2.93, 1.31, 37.2], [0.06, 6.3, 37.2], [1.14, 2.43, 36.54], [2.18, 9.41, 36.23], [2.84, 4.45, 36.18], [4.7, 7.79, 35.98], [1.82, 6.48, 35.87], [5.72, 9.83, 35.67], [5.05, 4.87, 35.62], [4.01, 1.88, 35.31], [0.06, 3.0, 34.66], [2.94, 7.98, 34.65], [1.84, 4.12, 33.97], [0.81, 1.18, 33.65], [0.15, 6.16, 33.67], [4.1, 9.43, 33.41], [1.15, 8.21, 33.36], [3.05, 1.51, 33.09], [3.67, 6.53, 33.13], [4.72, 3.69, 32.83], [2.92, 4.71, 32.14], [0.12, 9.72, 32.01], [1.16, 5.9, 31.44], [2.24, 2.93, 30.92], [2.97, 7.85, 31.19], [4.63, 1.32, 31.08], [2.06, 9.98, 31.02], [5.67, 3.4, 30.66], [5.06, 8.36, 30.43], [4.16, 5.44, 30.34], [0.23, 6.6, 29.59], [3.04, 1.39, 29.63], [2.26, 7.23, 28.96], [0.84, 4.6, 28.74], [4.27, 2.91, 28.74], [3.02, 4.91, 28.35]], "largest_force_eV_per_A": 0.048}, "notes_on_the_results": {"warnings": ["In the slab of LaYO₃, the elements' potentials have shifted from the bulk's by amounts that differ by 0.31 eV, and their mean places its edges.", "LaYO₃'s bare levels, and so the dipole, are those of its partly filled plane, and may be far from a real surface's. So may the line-up, where the crystals hardly bond."]}, "run_times": ["structure search with the learned potential PET-MAD and D3 (158 atoms): 362 s on 16 vCPUs (AMD EPYC).", "r²SCAN+rVV10 potentials and edges of a bulk crystal in our DFT code, 2 runs (13 to 20 atoms): 6 to 8 s each on 16 vCPUs (AMD EPYC).", "HSE06 band edges of a bulk crystal in our DFT code (13 atoms): 21 s on 16 vCPUs (AMD EPYC).", "HSE06 band edges of a bulk crystal in our DFT code (20 atoms): 29 s on 60 vCPUs (AMD EPYC).", "r²SCAN+rVV10 relaxation of a slab in our DFT code, 3 runs (78 to 158 atoms): 54 to 1,945 s each on 16 vCPUs (AMD EPYC, Intel Xeon).", "r²SCAN+rVV10 single point of a slab in our DFT code, 3 runs (78 to 158 atoms): 27 to 149 s each on 16 vCPUs (AMD EPYC, Intel Xeon)."]}